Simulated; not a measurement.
{"formula": "CmIBr2", "space_group": "C2/m", "property": "Bader charges", "method": {"name": "r²SCAN+rVV10, with Bader's analysis of the density", "program": "our DFT code", "known_error": "In our tests on over 100 crystals, our DFT code's and VASP's mean charges of an element differed by 0.01 e in the median, and by about 0.3 e at most, in perchlorates, where our DFT code's match a calculation with all the electrons."}, "notes": ["A Bader charge is not an oxidation state: in a salt it's usually smaller, and in an alloy it also counts how the atoms share the space.", "Our own script averages the atoms' charges, and gives any maximum of the density on a bond between two like atoms of a non-metal or metalloid to those atoms.", "The values leave out spin–orbit coupling.", "The remaining notes are on the crystal's structure and ground state.", "Nearly all the compounds of Cm from which the hull is built are copies of like elements' compounds, so a missing competing phase is likelier than usual.", "The gap of a halide in r²SCAN+rVV10 is typically 25 to 35% too narrow, by our tests.", "With spin–orbit coupling a gap in r²SCAN+rVV10 is usually too narrow, so it needn't be nearer the real one than the gap without.", "r²SCAN+rVV10 can choose the wrong magnetic order, or give one to a crystal that really has none."], "structure": {"cell": {"a": 7.24, "b": 13.173, "c": 6.9, "beta": 107.42}, "sites": [["Cm", "4g", 0, 0.168, 0], ["I", "4i", 0.2388, 0, 0.2726], ["Br", "8j", 0.2539, 0.1813, 0.7539]], "relaxed_in": "r²SCAN+rVV10", "starting_structure": "a guess, made by putting other elements into another crystal's structure, with its cell estimated from like compounds, by learned potentials and a fit to DFT's volumes"}, "values": {"mean_charges_e": {"Cm": 1.89, "I": -0.59, "Br": -0.65}, "mean_basin_volumes_Å3": {"Cm": 20.5, "I": 52.3, "Br": 40.7}}, "ground_state": {"method": "r²SCAN+rVV10", "program": "our DFT code", "energy_above_hull_meV_per_atom": 41, "magnetic_order": "antiferromagnetic"}, "run_times": {"this_property": ["Our DFT code, r²SCAN+rVV10 single point with Bader charges (8 atoms, 120 k-points, spin-polarised): 1.7 min on 16 vCPUs (Intel Xeon)."]}}